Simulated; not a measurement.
{"series": "Crystals of N and Ni", "what_changes": "the composition, and with it the structure", "about": "These values are gathered from the members' own records, and the series may have further members that aren't given here. A pair of members is compared in the methods that have both. The methods disagree on it if two put it in opposite orders, each by more than any stated margin, and it's otherwise too close to tell if one is within that margin. Signs are counted likewise. A percentage is null where the mean size is within the margin. Agreement between methods doesn't show that they're right.", "quantities": [{"quantity": "the static energy of formation from the elements, in eV an atom", "methods_and_checks": ["Plane-wave PAW DFT, with no Hubbard U or spin–orbit coupling. rev-vdW-DF2 made the structures, and the other functionals are single points on those. Each energy had a search for lower electronic states, and is extrapolated to no smearing. optB88-vdW is close kin to rev-vdW-DF2, so their agreement shows little, and RPBE has no dispersion, which leaves layered and molecular crystals strained or unbound. N is counted from the free molecule. This sort of solid hasn't been checked against measurements here."], "members": [{"member": "Ni3N in P6_322 (182)", "rev-vdW-DF2": -0.019, "r²SCAN+rVV10": -0.002, "optB88-vdW": -0.015, "RPBE": 0.128}, {"member": "Ni4N in Pm-3m (221)", "rev-vdW-DF2": 0.057, "r²SCAN+rVV10": 0.056, "optB88-vdW": 0.055, "RPBE": 0.164}], "agreement": {"margin": 0.01, "all methods": {"on_each_member's_sign": {"agree": 1, "disagree": 1}, "on_each_pair's_order": {"agree": 1, "disagree": 0}}, "r²SCAN+rVV10 against rev-vdW-DF2": {"on_each_member's_sign": {"agree": 1, "disagree": 0, "too_close_to_tell": 1}, "on_each_pair's_order": {"agree": 1, "disagree": 0}, "mean_difference": 0.008, "mean_absolute_difference_as_percent_of_the_mean_size": 23.7, "mean_absolute_difference_in_changes_between_members_as_percent_of_their_mean_size": 23.7}, "optB88-vdW against rev-vdW-DF2": {"on_each_member's_sign": {"agree": 2, "disagree": 0}, "on_each_pair's_order": {"agree": 1, "disagree": 0}, "mean_difference": 0.001, "mean_absolute_difference_as_percent_of_the_mean_size": 7.9, "mean_absolute_difference_in_changes_between_members_as_percent_of_their_mean_size": 7.9}, "RPBE against rev-vdW-DF2": {"on_each_member's_sign": {"agree": 1, "disagree": 1}, "on_each_pair's_order": {"agree": 1, "disagree": 0}, "mean_difference": 0.127, "mean_absolute_difference_as_percent_of_the_mean_size": 334.2, "mean_absolute_difference_in_changes_between_members_as_percent_of_their_mean_size": 52.6}}}]}